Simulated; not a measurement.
{"subject": "Segregation of Al to the Σ9 (114)[1-10] symmetric tilt boundary of Rh (fcc)", "series": ["Guests at the Σ9 (114)[1-10] symmetric tilt boundary of Rh (fcc), in which the guest changes", "Al at the grain boundaries of Rh (fcc), in which the boundary changes", "Al at the Σ9 (114)[1-10] symmetric tilt boundary of fcc metals, in which the host changes"], "method": "Plane-wave PAW r²SCAN, at a cutoff of 450 eV, with no spin–orbit coupling, zero-point energy or entropy. The periodic cell has 216 sites and one guest for every 1.23 nm² of the boundary, 10.7 Å from its images. Its size is fixed, and its second boundary, whose atoms are held, is 12.3 Å away. The learned potential PET-MAD proposed forms at the boundary from 23 starts. r²SCAN relaxed 8 of those forms, mostly the likeliest to be lowest. The perfect crystal, in a cell of 108 sites, was searched likewise. The starts had the guest both on sites and in holes, and an atom that it replaces goes to the perfect crystal. A guest beside a vacancy wasn't tried, and a large one may lie lower there. Relaxations ran to 0.015 eV/Å, looser than the program's default, on 4 k-points with a Gaussian smearing of 0.25 eV. Each energy is a single point on 20 k-points, at a smearing of 0.15 eV, with a search for lower electronic states, extrapolated to no smearing. In those the program solves a few k-points and interpolates to the rest, which isn't its default, and the search's trials take a coarser mesh. The other cells' meshes are about as dense. The other methods are such single points on r²SCAN's lowest structures, scaled to their own volume of Rh: PBEsol (360 eV, lengths × 0.9943) and RPBE (360 eV, lengths × 1.0142). Neighbours are an element's atoms up to 1.25 times as far as its nearest. A segregation energy is a form's energy less that of the guest's lowest form in the perfect crystal, so a negative one means that the boundary binds it. Whether the guest would dissolve or precipitate isn't tested.", "known_errors": "In our tests on 14 cases in metals, twice the area moved the lowest segregation energy by 0.04 eV on average (6% of the mean size, and at most 0.20 eV), and the change in the work of separation by 0.05 eV on average (5% of the mean size, and at most 0.39 eV). Harder searches on other potentials found a form over 0.05 eV lower, in the bulk or at the boundary, in none of 40 random cases, and on the faces in 1 of 40.", "lab_check": "This sort missed its lab check, of segregation energies in metals. Differences between guests' enthalpies in one metal were off by 0.43 eV, or 139% of their measured size. The median of three of our higher-energy boundaries stood for a polycrystal. Ours is the lowest site's energy at 0 K, while a measurement is made hot, and averages over many sites.", "clean_boundary": {"method": "r²SCAN", "crystal": "fcc", "sigma": 9, "disorientation_deg": 38.94, "energy_J_m2": 1.258, "excess_volume_A": 0.16, "work_of_separation_J_m2": 4.35, "roomiest_hole_radius_A": 2.01, "roomiest_hole_radius_in_the_bulk_A": 1.9, "repeat_in_coincidence_cells": 1, "found_by": "A search of 1,774 trials on interatomic potentials, ranked by the learned PET-MAD, varied the grains' slide, the boundary's number of atoms and its repeat, at the crystal's composition. r²SCAN relaxed the lowest candidates, and this is the lowest of those that ended soundly, or the simplest that ties with it. Another form lies within 3% of its energy."}, "in_the_perfect_crystal": [{"form": "in place of Rh", "r²SCAN": {"site_without_the_guest": {"neighbours": "12 Rh at a mean 2.69 Å", "Voronoi_volume_A3": 13.7}, "guest_to_neighbours_A": {"Rh": [2.68, 2.68, 2.68, 2.68, 2.68, 2.68, 2.68, 2.68, 2.68, 2.68, 2.68, 2.68]}, "guest_Voronoi_volume_A3": 13.6, "largest_move_of_the_host_A": 0.01, "guest_Bader_charge_e": 2.13}}], "at_the_boundary": [{"form": "in place of Rh, 1.1 Å from the plane", "such_places_per_nm2": 6.53, "r²SCAN": {"site_without_the_guest": {"neighbours": "12 Rh at a mean 2.72 Å", "Voronoi_volume_A3": 14.1}, "guest_to_neighbours_A": {"Rh": [2.53, 2.54, 2.58, 2.63, 2.64, 2.69, 2.69, 2.79, 2.79, 2.89, 2.9, 2.93]}, "guest_Voronoi_volume_A3": 14.0, "largest_move_of_the_host_A": 0.04, "guest_Bader_charge_e": 2.07, "segregation_energy_eV": -0.18}}, {"form": "in place of Rh, on the plane", "such_places_per_nm2": 6.53, "r²SCAN": {"site_without_the_guest": {"neighbours": "12 Rh at a mean 2.71 Å", "Voronoi_volume_A3": 14.0}, "guest_to_neighbours_A": {"Rh": [2.53, 2.53, 2.58, 2.58, 2.67, 2.67, 2.73, 2.73, 2.82, 2.82, 2.86, 2.86]}, "guest_Voronoi_volume_A3": 13.8, "largest_move_of_the_host_A": 0.05, "guest_Bader_charge_e": 2.08, "segregation_energy_eV": -0.17}}, {"form": "in place of Rh, 2.2 Å from the plane", "such_places_per_nm2": 6.53, "r²SCAN": {"site_without_the_guest": {"neighbours": "11 Rh at a mean 2.65 Å", "Voronoi_volume_A3": 13.7}, "guest_to_neighbours_A": {"Rh": [2.55, 2.6, 2.61, 2.62, 2.62, 2.63, 2.63, 2.66, 2.66, 2.7, 2.71]}, "guest_Voronoi_volume_A3": 13.6, "largest_move_of_the_host_A": 0.04, "guest_Bader_charge_e": 2.14, "segregation_energy_eV": -0.14}}, {"form": "in place of Rh, 0.7 Å from the plane", "such_places_per_nm2": 6.53, "r²SCAN": {"site_without_the_guest": {"neighbours": "11 Rh at a mean 2.67 Å", "Voronoi_volume_A3": 13.9}, "guest_to_neighbours_A": {"Rh": [2.54, 2.54, 2.59, 2.59, 2.59, 2.6, 2.68, 2.68, 2.73, 2.73, 2.96]}, "guest_Voronoi_volume_A3": 13.8, "largest_move_of_the_host_A": 0.06, "guest_Bader_charge_e": 2.12, "segregation_energy_eV": -0.14}}, {"form": "in place of Rh, 1.7 Å from the plane", "such_places_per_nm2": 6.53, "r²SCAN": {"site_without_the_guest": {"neighbours": "12 Rh at a mean 2.69 Å", "Voronoi_volume_A3": 13.7}, "guest_to_neighbours_A": {"Rh": [2.55, 2.55, 2.62, 2.62, 2.62, 2.62, 2.71, 2.71, 2.73, 2.73, 2.76, 2.93]}, "guest_Voronoi_volume_A3": 13.5, "largest_move_of_the_host_A": 0.04, "guest_Bader_charge_e": 2.11, "segregation_energy_eV": -0.14}}, {"form": "in place of Rh, 2.2 Å from the plane (the roomiest site)", "such_places_per_nm2": 6.53, "r²SCAN": {"site_without_the_guest": {"neighbours": "13 Rh at a mean 2.81 Å", "Voronoi_volume_A3": 15.2}, "guest_to_neighbours_A": {"Rh": [2.62, 2.62, 2.73, 2.78, 2.8, 2.8, 2.83, 2.83, 2.85, 2.85, 2.85, 2.85, 3.01]}, "guest_Voronoi_volume_A3": 15.0, "largest_move_of_the_host_A": 0.07, "guest_Bader_charge_e": 1.91, "segregation_energy_eV": -0.12}}, {"form": "in place of Rh, 3.2 Å from the plane (the tightest site)", "such_places_per_nm2": 6.53, "r²SCAN": {"site_without_the_guest": {"neighbours": "11 Rh at a mean 2.64 Å", "Voronoi_volume_A3": 13.6}, "guest_to_neighbours_A": {"Rh": [2.53, 2.61, 2.61, 2.61, 2.61, 2.62, 2.62, 2.62, 2.67, 2.71, 2.71]}, "guest_Voronoi_volume_A3": 13.4, "largest_move_of_the_host_A": 0.04, "guest_Bader_charge_e": 2.14, "segregation_energy_eV": -0.03}}], "lowest_form": {"segregation_energy_eV": {"r²SCAN": -0.18, "PBEsol": -0.19, "RPBE": -0.16}, "agreement": "The methods agree on the sign. In r²SCAN, PBEsol and RPBE the boundary binds the guest. They span 0.03 eV, or 16% of the largest."}, "cohesion": {"method": "The cell is parted at the weakest cut that was found for the clean boundary (others may be as weak) by 13 Å of vacuum, with a dipole correction, and relaxed. The change in the work of separation is the guest's energy on the faces less that in its lowest form at the boundary (Rice and Wang's measure), so a positive one strengthens it and a negative one embrittles it. This is ideal brittle parting, with no plasticity, and it matters only as far as the guest gathers there. r²SCAN relaxed 3 of the potential's forms on the faces.", "lab_check": "This sort passed its lab check, of the sign of a guest's effect on cohesion in metals. Most of those measurements are loose, and the size of the change is unchecked.", "doubts": ["Some of these results are doubtful; see the notes after them."], "with_the_guest_in_its_lowest_form_on_or_just_under_either_face": {"form": "in place of Rh, 2.1 Å beneath the outermost plane of a face", "r²SCAN": {"site_without_the_guest": {"neighbours": "12 Rh at a mean 2.68 Å", "Voronoi_volume_A3": 13.6}, "guest_to_neighbours_A": {"Rh": [2.49, 2.5, 2.62, 2.63, 2.63, 2.69, 2.69, 2.7, 2.75, 2.75, 2.75, 2.75]}, "guest_Voronoi_volume_A3": 13.3, "largest_move_of_the_host_A": 0.09, "guest_Bader_charge_e": 2.18, "change_in_work_function_eV": -0.01, "segregation_energy_eV": -0.45}, "change_in_work_of_separation_eV_per_guest": {"r²SCAN": -0.27, "PBEsol": -0.24, "RPBE": -0.25}, "at_this_coverage": {"r²SCAN": {"J_m2": -0.04, "percent_of_the_clean_work": -0.8}}, "agreement": "The methods agree on the sign. In r²SCAN, PBEsol and RPBE it lowers the work of separation of the boundary. They span 0.03 eV, or 11% of the largest."}, "with_the_guest_left_where_that_cut_finds_it": "the same form", "notes_on_the_results": {"doubts": ["In r²SCAN, on the faces, the cell without the guest is magnetic, which may be an artefact.", "So its faces are metastable, and the value of a guest that disturbs them is unsure by up to about 0.5 eV."]}}, "structure": {"about": "The lowest form at the boundary, relaxed in r²SCAN, in Å, from the guest outwards. The boundary is normal to z.", "cell": [[10.75, 0.0, 0.0], [5.375, 11.402, 0.0], [0.0, 0.0, 24.504]], "atoms": "Al 0.00 0.00 0.00; Rh 1.35 1.28 1.73; Rh -1.35 1.28 1.73; Rh 0.00 -2.33 -1.11; Rh -1.34 -0.34 -2.24; Rh 1.34 -0.34 -2.24; Rh -2.69 -0.09 0.04; Rh 2.69 -0.09 0.04; Rh -1.35 2.17 -1.11; Rh 1.35 2.17 -1.11; Rh -1.35 -2.28 1.17; Rh 1.35 -2.28 1.17; Rh 0.00 -0.80 2.82; Rh 0.00 3.42 1.05; Rh -2.68 -2.36 -1.14; Rh 2.68 -2.36 -1.14; Rh 0.00 1.54 -3.53; Rh 2.69 -0.79 2.82; Rh -2.69 -0.79 2.82; Rh 0.00 -4.41 0.45; Rh 2.68 3.43 1.05; Rh -2.68 3.43 1.05; Rh 4.03 1.29 1.76; Rh -4.03 1.29 1.76; Rh 1.34 0.92 4.29; Rh -1.34 0.92 4.29; Rh -1.34 -2.89 -3.33; Rh 1.34 -2.89 -3.33; Rh 0.00 -0.95 -4.51; Rh -4.02 -0.35 -2.26; Rh 4.02 -0.35 -2.26; Rh 4.03 2.14 -1.11; Rh -4.03 2.14 -1.11; Rh -2.69 1.55 -3.54; Rh 2.69 1.55 -3.54; Rh 4.03 -2.29 1.18; Rh -4.03 -2.29 1.18; Rh 0.00 4.01 -2.74; Rh 0.00 -3.54 3.32; Rh 1.34 3.36 3.35; Rh -1.34 3.36 3.35; Rh 1.34 4.90 -0.62; Rh -1.34 4.90 -0.62; Rh 2.69 -4.42 0.44; Rh -2.69 -4.42 0.44; Rh 0.00 -4.80 -2.10; Rh 2.69 -0.95 -4.52; Rh -2.69 -0.95 -4.52; Rh -5.38 -0.06 0.02; Rh -1.34 -1.69 4.95; Rh 1.35 -1.69 4.95; Rh -2.69 4.02 -2.75; Rh 2.69 4.02 -2.75; Rh -2.69 -3.55 3.35; Rh 2.69 -3.55 3.35; Rh -2.69 -4.79 -2.10; Rh 2.69 -4.79 -2.10; Rh 4.03 0.92 4.30; Rh -4.03 0.92 4.30; Rh -5.37 -2.35 -1.13; Rh -4.03 -2.89 -3.34; Rh 1.34 0.95 -5.81; Rh -1.34 0.95 -5.81; Rh -5.38 -0.80 2.83; Rh 1.34 5.65 2.19; Rh -1.34 5.65 2.19; Rh 0.00 2.81 5.55; Rh 4.03 3.36 3.34; Rh 1.34 3.42 -5.02; Rh -1.34 3.42 -5.02; Rh 4.03 4.89 -0.62; Rh 0.00 0.20 6.43; Rh 5.37 3.43 1.04; Rh 0.00 -3.60 -5.51; Rh -4.03 -1.69 4.94; Rh 4.03 -1.69 4.94; Rh 5.38 1.55 -3.53; Rh 2.69 2.81 5.55; Rh -2.69 2.81 5.55; Rh 2.69 0.20 6.43; Rh -2.69 0.20 6.43; Rh -5.38 -4.42 0.45; Rh 0.00 5.36 4.48; Rh 1.34 -1.66 -6.70; Rh -1.34 -1.66 -6.70; Rh 1.35 -5.51 -4.23; Rh -1.35 -5.51 -4.23; Rh -5.38 -0.95 -4.52; Rh 2.69 -3.60 -5.52; Rh -2.69 -3.60 -5.52; Rh -4.03 0.95 -5.81; Rh 4.03 0.96 -5.81; Rh 1.34 -4.15 5.76; Rh -1.34 -4.15 5.76; Rh -5.37 -3.54 3.33; Rh 5.38 4.02 -2.74; Rh 4.03 5.65 2.19; Rh 4.03 3.42 -5.02; Rh -2.69 5.36 4.48; Rh 2.69 5.36 4.48; Rh -5.38 -4.79 -2.09; Rh 0.00 -2.27 7.23; Rh 0.00 2.84 -7.30; Rh 0.00 0.24 -7.95; Rh 4.03 -1.66 -6.70; Rh -4.03 -1.66 -6.70; Rh -4.03 -5.51 -4.23; Rh -6.72 -2.89 -3.34; Rh 2.69 -2.27 7.23; Rh -2.69 -2.27 7.23; Rh 1.34 2.10 7.73; Rh -1.34 2.10 7.73; Rh -4.03 -4.15 5.75; Rh 5.37 2.81 5.55; Rh 6.72 3.36 3.34; Rh -2.69 2.84 -7.30; Rh 2.69 2.84 -7.30; Rh 6.72 4.89 -0.62; Rh 1.34 4.75 6.73; Rh -1.34 4.75 6.73; Rh 5.37 0.20 6.43; Rh 0.00 5.30 -6.50; Rh 2.69 0.24 -7.95; Rh -2.69 0.24 -7.95; Rh -5.37 -3.60 -5.52; Rh 2.69 5.30 -6.50; Rh -2.69 5.30 -6.50; Rh 5.37 5.36 4.48; Rh 1.34 -0.40 8.70; Rh -1.34 -0.40 8.70; Rh 1.34 -4.21 -7.77; Rh -1.34 -4.21 -7.77; Rh 4.03 2.10 7.73; Rh -4.03 2.10 7.73; Rh 6.72 5.65 2.19; Rh 6.72 3.42 -5.02; Rh 4.03 4.75 6.73; Rh 0.00 -2.20 -8.91; Rh -5.38 -2.27 7.23; Rh 0.00 -4.75 8.03; Rh 5.37 2.84 -7.30; Rh 2.69 -2.20 -8.91; Rh -2.69 -2.20 -8.91; Rh 5.38 0.24 -7.95; Rh 4.03 -0.40 8.70; Rh -4.03 -0.40 8.70; Rh -6.72 -5.51 -4.23; Rh -2.69 -4.75 8.03; Rh 2.69 -4.75 8.03; Rh 1.34 1.95 -9.42; Rh -1.34 1.95 -9.42; Rh -4.03 -4.20 -7.77; Rh -6.72 -4.15 5.75; Rh 0.00 4.04 8.91; Rh 5.37 5.30 -6.50; Rh 1.34 -2.86 9.51; Rh -1.35 -2.86 9.51; Rh 0.00 1.49 9.98; Rh 2.69 4.04 8.91; Rh -2.69 4.04 8.91; Rh 1.34 4.70 -8.92; Rh -1.34 4.70 -8.92; Rh -4.03 1.95 -9.42; Rh 4.03 1.95 -9.42; Rh 2.69 1.49 9.98; Rh -2.69 1.49 9.98; Rh 0.00 -0.14 -10.49; Rh -5.38 -2.20 -8.90; Rh 6.72 4.75 6.73; Rh -4.03 -2.86 9.51; Rh -5.37 -4.75 8.03; Rh 2.69 -0.14 -10.49; Rh -2.69 -0.14 -10.49; Rh 4.03 4.70 -8.92; Rh 0.00 -4.50 -10.07; Rh -6.72 -4.21 -7.77; Rh 5.37 4.04 8.91; Rh 0.00 -1.00 11.13; Rh 2.69 -4.50 -10.07; Rh -2.69 -4.50 -10.07; Rh 5.37 1.50 9.98; Rh 2.69 -1.00 11.13; Rh -2.69 -1.00 11.13; Rh -1.34 -2.28 -11.21; Rh 1.34 -2.28 -11.21; Rh 0.00 3.42 -11.08; Rh 1.34 -5.47 10.16; Rh -1.34 -5.47 10.16; Rh 1.34 3.50 11.12; Rh -1.34 3.50 11.12; Rh -5.37 -0.14 -10.49; Rh 2.69 3.42 -11.08; Rh -2.69 3.42 -11.08; Rh -6.72 -2.86 9.51; Rh 6.72 4.70 -8.92; Rh 4.03 -2.28 -11.21; Rh -4.03 -2.28 -11.21; Rh 0.00 -3.75 11.63; Rh -4.03 -5.47 10.16; Rh -5.37 -4.50 -10.07; Rh 4.03 3.50 11.12; Rh 1.34 1.20 -12.23; Rh -1.34 1.20 -12.23; Rh -5.38 -1.00 11.13; Rh 2.69 -3.75 11.63; Rh -2.69 -3.75 11.63; Rh 5.37 3.42 -11.08; Rh -4.03 1.20 -12.23; Rh 4.03 1.20 -12.23; Rh 1.34 5.56 -11.80; Rh -1.34 5.56 -11.80; Rh -5.37 -3.75 11.63; Rh -6.72 -5.47 10.16; Rh 6.72 3.50 11.12; Rh 4.03 5.56 -11.80; Rh 6.72 5.56 -11.80"}, "run_times": ["relaxations with the learned potential PET-MAD, which propose the guest's sites, 3 runs (108 to 216 atoms): 85 to 219 s each on 16 vCPUs (AMD EPYC, Intel Xeon).", "r²SCAN relaxation, 3 runs (108 to 109 atoms): 100 to 239 s each on 8 vCPUs (AMD EPYC).", "r²SCAN single point, with a search for lower electronic states, in the DFT code, 11 runs (108 to 216 atoms): 33 to 313 s each on one H200.", "r²SCAN single point, with a search for lower electronic states, in the DFT code (108 atoms): 384 s on 16 vCPUs (AMD EPYC).", "PBEsol stresses of the perfect crystal, for its lattice, in the DFT code (1 atoms): 6 s on 16 vCPUs (AMD EPYC).", "PBEsol single point, with a search for lower electronic states, in the DFT code, 2 runs (108 atoms): 144 to 187 s each on 8 vCPUs (AMD EPYC).", "RPBE stresses of the perfect crystal, for its lattice, in the DFT code (1 atoms): 5 s on 16 vCPUs (AMD EPYC).", "RPBE single point, with a search for lower electronic states, in the DFT code, 2 runs (108 atoms): 247 to 301 s each on 8 vCPUs (AMD EPYC).", "r²SCAN relaxation, 10 runs (216 atoms): 200 to 522 s each on 16 vCPUs (AMD EPYC, Intel Xeon).", "r²SCAN single point, with a search for lower electronic states, in the DFT code (216 atoms): 1,462 s on 32 vCPUs (Intel Xeon).", "PBEsol single point, with a search for lower electronic states, in the DFT code, 4 runs (216 atoms): 34 to 56 s each on one H200.", "RPBE single point, with a search for lower electronic states, in the DFT code, 4 runs (216 atoms): 37 to 57 s each on one H200.", "r²SCAN relaxation, 5 runs (216 atoms): 45 to 58 s each on one H200."]}